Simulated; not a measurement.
{"formula": "Ta5Nb2Ni6", "space_group": "R-3m", "property": "Bader charges", "method": {"name": "r²SCAN, with Bader's analysis of the density", "program": "our DFT code", "known_error": "In our tests on over 100 crystals, our DFT code's and VASP's mean charges of an element differed by 0.01 e in the median, and by about 0.3 e at most, in perchlorates, where our DFT code's match a calculation with all the electrons."}, "notes": ["Sites are numbered by element in the order of the structure's list, and are given only where an element's atoms differ by 0.05 e or more.", "A Bader charge is not an oxidation state: in a salt it's usually smaller, and in an alloy it also counts how the atoms share the space.", "Our own script averages the atoms' charges, and gives any maximum of the density on a bond between two like atoms of a non-metal or metalloid to those atoms.", "Electrons between the atoms, as in an electride, count as an atom's unless the density has a maximum there.", "The values leave out spin–orbit coupling."], "values": {"mean_charges_e": {"Ta": 0.65, "Nb": 0.67, "Ni": -0.76}, "charges_of_unlike_sites_e": {"Ta1": 0.46, "Ta2": 0.66, "Ta3": 0.73}, "mean_basin_volumes_Å3": {"Ta": 15.4, "Nb": 15.0, "Ni": 13.1}}, "structure": {"cell": {"a": 4.892, "c": 26.84}, "sites": [["Ta", "3a", 0, 0, 0], ["Ta", "6c", 0, 0, 0.1645], ["Ta", "6c", 0, 0, 0.4506], ["Nb", "6c", 0, 0, 0.3454], ["Ni", "18h", 0.1639, 0.8361, 0.7454]], "relaxed_in": "r²SCAN", "starting_structure": "a guess, made by putting other elements into another crystal's structure, and relaxing or resizing it with learned potentials"}, "ground_state": {"method": "r²SCAN", "program": "our DFT code", "energy_above_hull_meV_per_atom": 0, "magnetic_order": "none"}, "run_times": {"this_property": ["Our DFT code, r²SCAN single point with Bader charges (13 atoms, 500 k-points): 57 s on 4 vCPUs (AMD EPYC)."]}}